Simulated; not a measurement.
{"series": "Wet etching by HF with H₃O⁺, with 3 further water molecules: MF₃–NH₂", "what_changes": "the element M", "about": "These values are gathered from the members' own records, and the series may have further members that aren't given here. A pair of members is compared in the methods that have both. The methods disagree on it if two put it in opposite orders, each by more than any stated margin, and it's otherwise too close to tell if one is within that margin. Signs are counted likewise. A percentage is null where the mean size is within the margin. Agreement between methods doesn't show that they're right.", "quantities": [{"quantity": "the free-energy barrier at 25 °C, in kJ/mol, as the largest rise from the separate reactants, their complex or an intermediate", "methods_and_checks": ["Each cluster is a free molecule, whose name gives the bond that breaks after a dash, or as atoms 1 and 2 of its SMILES, and one step's rate isn't a film's etch rate. The functionals' values are def2-TZVPD single points by PySCF 2.15.1, in SMD water unless another continuum is named, on B3LYP-D4's structures, which a learned potential proposed, and with B3LYP-D4's vibrations. Any CCSD(T) is Psi4 1.11's DLPNO, with MP2's correction to the basis limit and ωB97M-V's solvation. The separate reactants are the cluster alone, and the etchant with its waters, each at 1 mol/L but for water, which is pure. Every method's barrier is along the path whose top is the lowest found by ωB97M-V, though it may start from a minimum beside that path, and every method's highest free energy is on that same path, which needn't be the lowest by the other methods. These calculations missed their check against measurements. ωB97M-V's barriers are 13 kJ/mol (17%) off on average for molecules in water, and order 49 of 53 clearly different pairs rightly, but its differences are about as far off as the measured ones are large. Against films' etch rates it's 27 kJ/mol (30%) off for Si, Ge and their compounds, and 44 (54%) too low for metals' oxides. It orders only 24 of 35 clear pairs of films rightly, and wrongly makes nitride faster than silica in dilute HF, and Ge slower than Si in H₂O₂.", "The etchant's parts start together, and the cost of bringing them together from a dilute bath is left out.", {"for": ["TiF₃–NH₂", "ZrF₃–NH₂", "HfF₃–NH₂"], "about": "A metal starts with at most four neighbours here, fewer than it has in many solids, and so may react far more easily than its film. Its levels include its uptake of water, which is taken to be fast, so they aren't like for like with a nonmetal's. It can take up only the case's own few waters, which it shares with any second metal, so it may still have too few."}], "members": [{"member": "SiF₃–NH₂", "note": "Associative. Its zero leaves out the coming together of HF and H₃O⁺ from a dilute bath, whose free energy is +21 kJ/mol by ωB97M-V at 1 mol/L, from three waters round each.", "ωB97M-V": 73.0, "PBE0-D3(BJ)": 75.6, "r²SCAN-D4": 71.6, "LC-ωPBE-D3(BJ)": 80.8, "CCSD(T)": 72.6, "ωB97M-V in C-PCM": 72.2}, {"member": "GeF₃–NH₂", "note": "Associative. Its zero leaves out the coming together of HF and H₃O⁺ from a dilute bath, whose free energy is +21 kJ/mol by ωB97M-V at 1 mol/L, from three waters round each.", "ωB97M-V": 97.2, "PBE0-D3(BJ)": 98.4, "r²SCAN-D4": 98.4, "LC-ωPBE-D3(BJ)": 101.9, "ωB97M-V in C-PCM": 108.3}, {"member": "TiF₃–NH₂", "note": "Binding first. Its zero leaves out the coming together of HF and H₃O⁺ from a dilute bath, whose free energy is +21 kJ/mol by ωB97M-V at 1 mol/L, from three waters round each.", "ωB97M-V": 62.4, "PBE0-D3(BJ)": 62.4, "r²SCAN-D4": 59.3, "LC-ωPBE-D3(BJ)": 63.0, "ωB97M-V in C-PCM": 73.0}, {"member": "ZrF₃–NH₂", "note": "Binding first. Its zero leaves out the coming together of HF and H₃O⁺ from a dilute bath, whose free energy is +21 kJ/mol by ωB97M-V at 1 mol/L, from three waters round each.", "ωB97M-V": 51.8, "PBE0-D3(BJ)": 57.5, "r²SCAN-D4": 50.8, "LC-ωPBE-D3(BJ)": 56.5, "ωB97M-V in C-PCM": 67.5}, {"member": "HfF₃–NH₂", "note": "Binding first. Its zero leaves out the coming together of HF and H₃O⁺ from a dilute bath, whose free energy is +21 kJ/mol by ωB97M-V at 1 mol/L, from three waters round each.", "ωB97M-V": 47.0, "PBE0-D3(BJ)": 54.1, "r²SCAN-D4": 45.6, "LC-ωPBE-D3(BJ)": 52.4, "ωB97M-V in C-PCM": 55.4}], "agreement": {"margin": 4.0, "all methods": {"on_each_member's_sign": {"agree": 5, "disagree": 0}, "on_each_pair's_order": {"agree": 8, "disagree": 0, "too_close_to_tell": 2}}, "PBE0-D3(BJ) against ωB97M-V": {"on_each_member's_sign": {"agree": 5, "disagree": 0}, "on_each_pair's_order": {"agree": 9, "disagree": 0, "too_close_to_tell": 1}, "mean_difference": 3.32, "mean_absolute_difference_as_percent_of_the_mean_size": 5.0, "mean_absolute_difference_in_changes_between_members_as_percent_of_their_mean_size": 15.4}, "r²SCAN-D4 against ωB97M-V": {"on_each_member's_sign": {"agree": 5, "disagree": 0}, "on_each_pair's_order": {"agree": 10, "disagree": 0}, "mean_difference": -1.14, "mean_absolute_difference_as_percent_of_the_mean_size": 2.4, "mean_absolute_difference_in_changes_between_members_as_percent_of_their_mean_size": 7.4}, "LC-ωPBE-D3(BJ) against ωB97M-V": {"on_each_member's_sign": {"agree": 5, "disagree": 0}, "on_each_pair's_order": {"agree": 10, "disagree": 0}, "mean_difference": 4.64, "mean_absolute_difference_as_percent_of_the_mean_size": 7.0, "mean_absolute_difference_in_changes_between_members_as_percent_of_their_mean_size": 12.4}, "ωB97M-V in C-PCM against ωB97M-V": {"on_each_member's_sign": {"agree": 5, "disagree": 0}, "on_each_pair's_order": {"agree": 9, "disagree": 0, "too_close_to_tell": 1}, "mean_difference": 9.0, "mean_absolute_difference_as_percent_of_the_mean_size": 14.1, "mean_absolute_difference_in_changes_between_members_as_percent_of_their_mean_size": 29.4}}}, {"quantity": "the path's highest free energy above the separate reactants at 25 °C, in kJ/mol", "methods_and_checks": ["Each cluster is a free molecule, whose name gives the bond that breaks after a dash, or as atoms 1 and 2 of its SMILES, and one step's rate isn't a film's etch rate. The functionals' values are def2-TZVPD single points by PySCF 2.15.1, in SMD water unless another continuum is named, on B3LYP-D4's structures, which a learned potential proposed, and with B3LYP-D4's vibrations. Any CCSD(T) is Psi4 1.11's DLPNO, with MP2's correction to the basis limit and ωB97M-V's solvation. The separate reactants are the cluster alone, and the etchant with its waters, each at 1 mol/L but for water, which is pure. Every method's barrier is along the path whose top is the lowest found by ωB97M-V, though it may start from a minimum beside that path, and every method's highest free energy is on that same path, which needn't be the lowest by the other methods. These calculations missed their check against measurements. ωB97M-V's barriers are 13 kJ/mol (17%) off on average for molecules in water, and order 49 of 53 clearly different pairs rightly, but its differences are about as far off as the measured ones are large. Against films' etch rates it's 27 kJ/mol (30%) off for Si, Ge and their compounds, and 44 (54%) too low for metals' oxides. It orders only 24 of 35 clear pairs of films rightly, and wrongly makes nitride faster than silica in dilute HF, and Ge slower than Si in H₂O₂.", "The etchant's parts start together, and the cost of bringing them together from a dilute bath is left out.", {"for": ["TiF₃–NH₂", "ZrF₃–NH₂", "HfF₃–NH₂"], "about": "A metal starts with at most four neighbours here, fewer than it has in many solids, and so may react far more easily than its film. Its levels include its uptake of water, which is taken to be fast, so they aren't like for like with a nonmetal's. It can take up only the case's own few waters, which it shares with any second metal, so it may still have too few."}], "members": [{"member": "SiF₃–NH₂", "ωB97M-V": 36.7, "PBE0-D3(BJ)": 39.8, "r²SCAN-D4": 34.4, "LC-ωPBE-D3(BJ)": 43.7, "CCSD(T)": 40.7}, {"member": "GeF₃–NH₂", "ωB97M-V": 28.6, "PBE0-D3(BJ)": 29.0, "r²SCAN-D4": 30.6, "LC-ωPBE-D3(BJ)": 31.8, "ωB97M-V in C-PCM": 34.2}, {"member": "TiF₃–NH₂", "ωB97M-V": -64.8, "PBE0-D3(BJ)": -42.2, "r²SCAN-D4": -63.9, "LC-ωPBE-D3(BJ)": -53.7, "ωB97M-V in C-PCM": -60.3}, {"member": "ZrF₃–NH₂", "ωB97M-V": -127.2, "PBE0-D3(BJ)": -101.2, "r²SCAN-D4": -120.4, "LC-ωPBE-D3(BJ)": -118.9, "ωB97M-V in C-PCM": -136.3}, {"member": "HfF₃–NH₂", "ωB97M-V": -148.2, "PBE0-D3(BJ)": -120.8, "r²SCAN-D4": -141.9, "LC-ωPBE-D3(BJ)": -138.9, "ωB97M-V in C-PCM": -167.4}]}]}